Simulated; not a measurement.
{"material": "R3m InSe(0001) on R-3m Tl₂O(0001)", "family": "junctions of semiconductors and insulators", "design": {"substrate": "Tl2O", "film": "InSe R3m", "fit": 1}, "method": "One abrupt interface between two stoichiometric slabs in vacuum, at 0 K, with the film strained to the substrate. Indices are on the axes of each space group's standard setting. Each crystal was relaxed beforehand in r²SCAN+rVV10 in VASP. The learned potential PET-MAD ranked its faces and endings, and with D3 chose the arrangement, and but for magnetic metals and some other magnets set the film's thinning and inner displacements and each slab's far face, which DFT holds as they are. r²SCAN+rVV10 in our DFT code (PAW, 480 eV, dipole correction) relaxed up to 6 Å on each side of the interface, and the same atoms of each slab alone, for up to three pairs of endings. The values are those of the pair with the highest work of separation less the cost of its two cuts, which is the potential's less what the bare slabs gain in DFT. Band edges are those of the unstrained bulk crystals in HSE06, plus any spin–orbit shift from r²SCAN in VASP, lined up by the atoms' potentials in each slab's middle, and followed to the interface along any field there.", "check_against_measurements": {"summary": "The valence offsets were compared with published measurements on 103 pairs, whatever face was measured, and the conduction offsets on 40, many of them derived from measured gaps. They were 0.91 and 0.93 eV off (root mean square). Half of the valence offsets were within 0.38 eV, but 19 missed by over 1 eV, and the worst by 3.9 eV. Sorted afterwards, those with a face that is said to be made neutral by a partly filled plane, or with a warning of a field, did no better than predicting no change, and those with a gap of over 6 eV were about 1.2 eV off. The work and the dipole are unchecked. About a fifth of the library was added after this comparison: most of its magnets, ordered alloys and semimetals, every crystal of over 24 atoms, and those with Pr, Nd or a noble gas.", "properties": {"valence offset": {"bar": "missed, with a mean error in a change of 0.92 eV, against a bar of 0.35 and 1.76 for predicting no change", "least_change_taken_as_resolved": "0.95 eV"}, "conduction offset": {"bar": "missed, with a mean error in a change of 0.70 eV, against a bar of 0.35 and 1.42 for predicting no change", "least_change_taken_as_resolved": "0.95 eV"}}}, "known_limit": "Our DFT code often warns that a k-mesh, which is shifted off Γ, lacks the crystal's symmetry. For 107 bulk crystals with that warning, the HSE06 gaps were within 0.1 eV of VASP's. Its effect on the slabs is untested.", "warnings": ["Nothing tests how far the two crystals would react in time, or whether this interface could be grown. Other faces, endings or oxygen contents can give very different values."], "substrate": {"formula": "Tl2O", "space_group": "R-3m", "lattice_lengths_A": [3.512, 3.512, 38.201], "face": "(0001)", "cells_in_the_ending": 1, "outer_planes_before_relaxing": "Tl, O at 1.5 Å", "on_the_relaxed_bare_face": "each element's outermost atom lies at a depth of 0.0 Å for Tl and 1.5 Å for O", "hse06_gap_eV": 0.96, "r2scan_rvv10_gap_without_spin_orbit_coupling_eV": 0.79, "spin_orbit_coupling_included": true, "bare_ionisation_energy_eV": 5.11, "bare_electron_affinity_eV": 4.15}, "film": {"formula": "InSe", "space_group": "R3m", "lattice_lengths_A": [4.022, 4.022, 25.297], "face": "(0001)", "cells_in_the_ending": 1, "outer_planes_before_relaxing": "Se, In at 1.3 Å", "on_the_relaxed_bare_face": "each element's outermost atom lies at a depth of 0.0 Å for Se and 1.3 Å for In", "note": "The lattice lengths are the unstrained crystal's, and the bare levels the strained film's.", "hse06_gap_eV": 1.12, "r2scan_rvv10_gap_without_spin_orbit_coupling_eV": 0.8, "spin_orbit_coupling_included": true, "bare_ionisation_energy_eV": 5.69, "bare_electron_affinity_eV": 4.57}, "fit": "3 cells of InSe(0001) on 4 of Tl₂O(0001), with [1-100] along [1-210], in 42.7 Å² and 84 atoms; the film is strained by +0.8% and +0.8% in the plane and −0.5% along its normal", "values": {"valence_offset_eV": -0.49, "conduction_offset_eV": -0.33, "work_of_separation_J_per_m2": 0.26, "shortest_distance_across_A": 3.67, "interface_dipole_eV": 0.09, "alignment": "staggered (type II), with the lower conduction edge in InSe and the higher valence edge in Tl₂O"}, "standard_errors": {"interface_dipole_eV": 0.01}, "definitions": {"valence_offset_eV": "The film's valence edge less the substrate's.", "conduction_offset_eV": "The film's conduction edge less the substrate's.", "work_of_separation_J_per_m2": "The energy to part the interface into two relaxed slabs, with the film still strained.", "shortest_distance_across_A": "The shortest distance between an atom of the substrate and one of the film.", "interface_dipole_eV": "How far joining raises the film's levels against the substrate's, from where a common vacuum level puts them.", "standard_errors": "Rough allowances for tied endings, a field in a slab, charge in r²SCAN's bands or a semimetal's gap on the k-mesh. They aren't statistical, and leave out the method's own error."}, "search": ["the learned potential PET-MAD, with D3's dispersion, relaxed 32 placings of 2 pairs of endings, and has a work of separation of 0.26 J/m² for this one", "Tl₂O ends, before relaxing and in one cell of its face, in Tl, O at 1.5 Å", "InSe ends, before relaxing and in one cell of its face, in Se, In at 1.3 Å"], "other_endings": ["in the same DFT with Tl₂O ending in another arrangement of the same planes, which ranks 0.01 J/m² behind: valence offset −0.50 eV, conduction offset −0.33 eV, dipole +0.12 eV and work of separation 0.26 J/m², with a bare ionisation energy of 5.08 eV for Tl₂O and Se–Tl nearest across (its joined cell's furthest atom, of O, moved 0.09 Å)", "another pair of endings ties with the first, in this ranking or in the potential's alone, so its values could have come first"], "bonding": "shortest distance across 3.67 Å (Se–Tl, the film's atom first); contacts within 1.17 times their covalent radii and 0.7 Å of both atoms' shortest: none", "structure": {"cell_A": [[7.025, 0.0, 0.0], [-3.512, 6.084, 0.0], [0.0, 0.0, 61.44]], "symbols": "Tl O Tl Tl O Tl Tl O Tl Tl O Tl Tl O Tl Tl O Tl Tl O Tl Tl O Tl Tl O Tl Tl O Tl Tl O Tl Tl O Tl Tl O Tl Tl O Tl Tl O Tl Tl O Tl Se In In Se Se In In Se Se In In Se Se In In Se Se In In Se Se In In Se Se In In Se Se In In Se Se In In Se", "substrate_atoms": 48, "positions_from_the_learned_potential_A": [[1.76, 1.01, 6.86], [1.75, 3.04, 8.36], [-0.0, 2.03, 9.88], [1.76, 3.04, 13.22], [0.0, 2.03, 14.74], [1.76, 1.01, 16.25], [0.0, 0.0, 19.59], [-0.0, 2.03, 21.1], [1.76, 1.01, 22.62], [0.0, 2.02, 25.96], [1.75, 0.97, 27.44], [1.78, 3.02, 28.96], [-0.0, 4.05, 6.86], [-0.01, 6.08, 8.36], [-1.76, 5.07, 9.88], [-0.0, 6.08, 13.22], [-1.76, 5.07, 14.74], [-0.0, 4.06, 16.25], [-1.76, 3.04, 19.59], [-1.76, 5.07, 21.1], [0.0, 4.06, 22.62], [-1.75, 5.06, 25.96], [0.03, 4.05, 27.44], [0.01, 6.08, 29.0], [5.27, 1.01, 6.86], [5.26, 3.04, 8.36], [3.51, 2.03, 9.88], [5.27, 3.04, 13.22], [3.51, 2.03, 14.74], [5.27, 1.01, 16.25], [3.51, 0.0, 19.59], [3.51, 2.03, 21.1], [5.27, 1.01, 22.62], [3.51, 2.02, 25.96], [5.25, 1.05, 27.45], [-1.74, 3.07, 28.98], [3.51, 4.05, 6.86], [3.51, 6.08, 8.36], [1.76, 5.07, 9.88], [3.51, 6.08, 13.22], [1.76, 5.07, 14.74], [3.51, 4.06, 16.25], [1.76, 3.04, 19.59], [1.76, 5.07, 21.1], [3.51, 4.06, 22.62], [1.76, 5.08, 25.96], [3.51, 4.06, 27.44], [7.01, 0.01, 28.98], [0.18, 5.85, 54.58], [2.52, 5.85, 53.33], [2.52, 5.86, 50.54], [3.69, 3.83, 49.29], [2.52, 5.85, 46.19], [4.86, 1.8, 44.94], [4.86, 1.8, 42.15], [2.52, 5.86, 40.9], [4.86, 1.8, 37.8], [0.18, 1.8, 36.56], [3.7, 3.82, 33.76], [4.86, 1.78, 32.49], [0.18, 1.8, 54.58], [2.52, 1.8, 53.33], [2.52, 1.8, 50.54], [0.18, 5.86, 49.29], [2.52, 1.8, 46.19], [1.35, 3.82, 44.94], [1.35, 3.83, 42.15], [2.52, 1.8, 40.9], [1.35, 3.82, 37.8], [3.69, 3.82, 36.56], [0.18, 5.85, 33.78], [1.35, 3.83, 32.51], [3.7, 3.82, 54.58], [-0.99, 3.82, 53.33], [-0.99, 3.83, 50.54], [0.18, 1.8, 49.29], [-0.99, 3.82, 46.19], [-2.16, 5.85, 44.94], [-2.16, 5.86, 42.15], [-0.99, 3.83, 40.9], [-2.16, 5.85, 37.8], [0.18, 5.85, 36.57], [0.18, 1.79, 33.76], [-2.15, 5.84, 32.49]], "relaxed_positions_A": [[1.76, 1.01, 6.86], [1.75, 3.04, 8.36], [0.0, 2.03, 9.88], [1.76, 3.04, 13.22], [0.0, 2.03, 14.74], [1.76, 1.01, 16.25], [0.0, 0.0, 19.59], [0.0, 2.03, 21.1], [1.76, 1.01, 22.62], [-0.0, 2.02, 25.96], [1.75, 0.97, 27.47], [1.77, 3.02, 28.96], [-0.0, 4.05, 6.86], [-0.01, 6.08, 8.36], [-1.76, 5.07, 9.88], [0.0, 6.08, 13.22], [-1.76, 5.07, 14.74], [0.0, 4.06, 16.25], [-1.76, 3.04, 19.59], [-1.76, 5.07, 21.1], [0.0, 4.06, 22.62], [-1.75, 5.06, 25.95], [0.03, 4.06, 27.47], [0.0, 6.08, 29.0], [5.27, 1.01, 6.86], [5.26, 3.04, 8.36], [3.51, 2.03, 9.88], [5.27, 3.04, 13.22], [3.51, 2.03, 14.74], [5.27, 1.01, 16.25], [3.51, 0.0, 19.59], [3.51, 2.03, 21.1], [5.27, 1.01, 22.62], [3.51, 2.02, 25.96], [5.25, 1.04, 27.48], [-1.75, 3.07, 28.98], [3.51, 4.05, 6.86], [3.51, 6.08, 8.36], [1.76, 5.07, 9.88], [3.51, 6.08, 13.22], [1.76, 5.07, 14.74], [3.51, 4.06, 16.25], [1.76, 3.04, 19.59], [1.76, 5.07, 21.1], [3.51, 4.06, 22.62], [1.76, 5.08, 25.96], [3.51, 4.06, 27.46], [7.0, -0.0, 28.98], [0.19, 5.85, 54.56], [2.53, 5.85, 53.31], [2.52, 5.85, 50.51], [3.69, 3.83, 49.26], [2.52, 5.85, 46.17], [4.86, 1.79, 44.92], [4.86, 1.8, 42.13], [2.52, 5.85, 40.88], [4.86, 1.79, 37.78], [0.18, 1.79, 36.53], [3.7, 3.82, 33.74], [4.86, 1.78, 32.49], [0.19, 1.79, 54.56], [2.53, 1.79, 53.31], [2.52, 1.8, 50.51], [0.18, 5.85, 49.26], [2.52, 1.79, 46.17], [1.35, 3.82, 44.92], [1.35, 3.83, 42.13], [2.52, 1.8, 40.88], [1.35, 3.82, 37.78], [3.69, 3.82, 36.53], [0.18, 5.85, 33.76], [1.34, 3.83, 32.51], [3.7, 3.82, 54.56], [-0.98, 3.82, 53.31], [-0.99, 3.83, 50.51], [0.18, 1.8, 49.26], [-0.99, 3.82, 46.17], [-2.16, 5.85, 44.92], [-2.16, 5.85, 42.13], [-0.99, 3.83, 40.88], [-2.16, 5.85, 37.78], [0.18, 5.85, 36.54], [0.18, 1.79, 33.74], [-2.15, 5.85, 32.49]], "largest_force_eV_per_A": 0.039}, "run_times": ["structure search with the learned potential PET-MAD and D3 (84 atoms): 78 s on 16 vCPUs (AMD EPYC).", "r²SCAN+rVV10 potentials and edges of a bulk crystal in our DFT code, 2 runs (4 to 6 atoms): 8 to 14 s each on 16 vCPUs (Intel Xeon).", "HSE06 band edges of a bulk crystal in our DFT code, 2 runs (4 to 6 atoms): 8 to 13 s each on 16 vCPUs (AMD EPYC).", "r²SCAN+rVV10 relaxation of a slab in our DFT code, 5 runs (36 to 84 atoms): 31 to 251 s each on 16 vCPUs (AMD EPYC).", "r²SCAN+rVV10 single point of a slab in our DFT code, 5 runs (36 to 84 atoms): 26 to 158 s each on 16 vCPUs (AMD EPYC, Intel Xeon)."]}